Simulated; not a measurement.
{"formula": "SrIrPtGe2", "space_group": "P4/nmm", "property": "orbital make-up of the electronic states", "method": {"name": "r²SCAN, with Löwdin's projections of the states", "program": "our DFT code", "known_error": "In our tests on 61 crystals, our DFT code and VASP agreed within 0.05 eV on a centre and 1 point on a share nine times in ten, but another choice of orbitals often changes a share by 10 to 60% of itself, and typically moves a centre by 0.1 eV, or by 0.3 for an early metal's d and 0.7 for a metal's p."}, "notes": ["Our DFT code projects the states on free atoms' orbitals, made orthogonal by Löwdin's method, and our own script averages over energy, so counts and shares are approximate.", "A shell's centre is the mean energy of the middle 80% of its filled states, over all its element's atoms, and its marks are the means around their 10% and 90% points. Its count includes its share of the bonds, so a formally empty shell has one too.", "Energies are from the Fermi level, and states are counted down to −12 eV, or −17 for Ge 4s and Ge 4p. A shell may have gaps between its marks, so its centre is a mean and needn't be a level. Weight in a distant band can pull a mark far out, and the centre too.", "Densities of states are of both spins, and are converged to about 5%, except beside narrow peaks and in dips. Those at the Fermi level are averaged over about 0.1 eV, so beside a steep edge they take in its tail.", "The rest of the states lies in shells that aren't named, such as most elements' outer s, or in no orbital, as between the atoms. Most metals' empty p shells aren't projected on, so their neighbours' counts and shares take in part of that weight.", "The empty d shell of Sr is projected on for the shares, and not for the counts.", "The d shell of Sr is wide enough to take in part of the neighbours' states, so its weight at the Fermi level can be too high.", "These states are calculated without spin–orbit coupling, which would split Ir 5d and Pt 5d."], "structure": {"origin_choice": 2, "cell": {"a": 4.291, "c": 10.394}, "sites": [["Sr", "2c", 0.25, 0.25, 0.251], ["Ir", "2a", 0.75, 0.25, 0], ["Pt", "2c", 0.25, 0.25, 0.6276], ["Ge", "2b", 0.75, 0.25, 0.5], ["Ge", "2c", 0.25, 0.25, 0.8768]], "relaxed_in": "r²SCAN", "starting_structure": "a guess, made by putting other elements into another crystal's structure, and relaxing or resizing it with learned potentials"}, "values": {"filled_shells": {"Ir 5d": {"electrons_per_atom": 8.2, "centre_eV": -2.97, "lower_mark_eV": -5.3, "upper_mark_eV": -1.3}, "Pt 5d": {"electrons_per_atom": 9.1, "centre_eV": -3.87, "lower_mark_eV": -5.7, "upper_mark_eV": -2.0}, "Ge 4s": {"electrons_per_atom": 1.5, "centre_eV": -9.13, "lower_mark_eV": -11.1, "upper_mark_eV": -2.6}, "Ge 4p": {"electrons_per_atom": 2.9, "centre_eV": -3.83, "lower_mark_eV": -6.6, "upper_mark_eV": -0.7}}, "states_at_the_fermi_level_per_eV_per_atom": 0.37, "mean_states_per_eV_per_atom_in_ranges_from_the_fermi_level": {"−1.5 to 0 eV": 0.47, "−0.3 to 0 eV": 0.38, "0 to 0.3 eV": 0.32, "0 to 1.5 eV": 0.43}, "shares_at_the_fermi_level_percent": {"Ge 4p": 36, "Sr 4d": 20, "Pt 5d": 16, "Ir 5d": 15, "Ge 4s": 6, "the rest": 8}, "states_at_the_fermi_level_per_eV_per_atom_of_its_element": {"Sr 4d": 0.37, "Ir 5d": 0.27, "Pt 5d": 0.29, "Ge 4s": 0.054, "Ge 4p": 0.34}}, "ground_state": {"method": "r²SCAN", "program": "our DFT code", "energy_above_hull_meV_per_atom": 0, "magnetic_order": "none"}, "repeats": [{"of": "the analysis of the shells", "report": ["Our own script projected VASP's r²SCAN states of our DFT code's structure on free atoms' orbitals, made orthogonal by Löwdin's method, so counts and shares are approximate.", "Filled states per atom, of the shells that this analysis covers, with their centre, and in brackets their mean energies around the 10% and the 90% mark: Ir 5d, 8.2 electrons at −2.97 eV (−5.28 to −1.34); Pt 5d, 9.0 electrons at −3.87 eV (−5.73 to −1.97); Ge 4s, 1.5 electrons at −9.08 eV (−11.06 to −2.51); Ge 4p, 3.0 electrons at −3.83 eV (−6.58 to −0.67).", "Energies are from the Fermi level, and states are counted down to −12 eV, or −17 for Ge 4s and Ge 4p. A shell may have gaps between its marks, and a little weight in a distant band can pull either one far out."]}, {"of": "the analysis of the Fermi level", "report": ["Our own script projected VASP's r²SCAN states of our DFT code's structure on free atoms' orbitals, made orthogonal by Löwdin's method, so counts and shares are approximate.", "States at the Fermi level, per eV and per atom of each element: Sr 4d 0.360, Ir 5d 0.267, Pt 5d 0.284, Ge 4s 0.054 and Ge 4p 0.329. So the states there are 20% Sr 4d, 15% Ir 5d, 16% Pt 5d, 6% Ge 4s, 36% Ge 4p and 8% in other orbitals. The d shell of Sr is wide enough to take in part of its neighbours' states, so its share can be too high.", "All the states, of both spins, per eV and atom: 0.365 at the Fermi level. Below it they average 0.372 over 0.3 eV and 0.464 over 1.5 eV, and above it 0.324 and 0.427.", "Within 1.5 eV of the Fermi level, and averaged over about 0.1 eV, that density is highest (0.79) at the lower end of that range. It is lowest (0.28) at +0.40 eV."]}], "notes_on_the_results": {"notes": ["Within 1.5 eV of the Fermi level the density of states, per eV and atom and averaged over about 0.1 eV, is highest (0.79) at the lower end of that range. Within 1.5 eV of the Fermi level it is lowest (0.27) at +0.40 eV."]}, "run_times": {"this_property": ["Our DFT code, r²SCAN single point with density of states, 2 runs (10 atoms, 256 k-points, 1,575-point k-mesh for the density of states): 17 s each on 16 vCPUs (AMD EPYC).", "Of these, the runs added for the analysis of the shells (methods run: r²SCAN) used 4.5 vCPU-minutes.", "Of these, the runs added for the analysis of the Fermi level (methods run: r²SCAN) used 4.5 vCPU-minutes.", "A calculation may also rest on runs that weren't added for it."]}}